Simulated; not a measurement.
{"series": "The midpoint of the slip by 1/6[1 1 -2] on (1 1 1) in fcc Ag(1−x)Al(x)", "what_changes": "the composition", "about": "These values are gathered from the members' own records, and the series may have further members that aren't given here. A pair of members is compared in the methods that have both. The methods disagree on it if two put it in opposite orders, each by more than any stated margin, and it's otherwise too close to tell if one is within that margin. Signs are counted likewise. A percentage is null where the mean size is within the margin. Agreement between methods doesn't show that they're right.", "quantities": [{"quantity": "the fault's energy, in mJ/m²", "methods_and_checks": ["r²SCAN relaxed a member in the DFT code, with plane waves and PAW, and any other functional is a single point on that structure, scaled to its own volume but for HSE06 and TASK. The energy of slip hasn't been checked against measurements."], "members": [{"member": "x = 0", "r2SCAN": 101.0, "PBEsol": 118.0, "RPBE": 82.6}, {"member": "x = 0.083", "note": "Its 3 quasirandom cells span 0.4 mJ/m².", "r2SCAN": 95.3, "PBEsol": 105.0, "RPBE": 77.2}, {"member": "x = 0.167", "note": "Its 3 quasirandom cells span 8.0 mJ/m².", "r2SCAN": 93.8, "PBEsol": 99.3, "RPBE": 76.0}], "agreement": {"margin": 3.0, "all methods": {"on_each_member's_sign": {"agree": 3, "disagree": 0}, "on_each_pair's_order": {"agree": 2, "disagree": 0, "too_close_to_tell": 1}}, "PBEsol against r2SCAN": {"on_each_member's_sign": {"agree": 3, "disagree": 0}, "on_each_pair's_order": {"agree": 2, "disagree": 0, "too_close_to_tell": 1}, "mean_difference": 10.7, "mean_absolute_difference_as_percent_of_the_mean_size": 11.1, "mean_absolute_difference_in_changes_between_members_as_percent_of_their_mean_size": 159.7}, "RPBE against r2SCAN": {"on_each_member's_sign": {"agree": 3, "disagree": 0}, "on_each_pair's_order": {"agree": 2, "disagree": 0, "too_close_to_tell": 1}, "mean_difference": -18.1, "mean_absolute_difference_as_percent_of_the_mean_size": 18.7, "mean_absolute_difference_in_changes_between_members_as_percent_of_their_mean_size": 8.3}}}]}